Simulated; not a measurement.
{"formula": "MgPdIn5", "space_group": "P4/mmm", "property": "plasma frequency and Fermi velocity", "method": {"name": "r²SCAN", "program": "The DFT code and BoltzTraP2 26.3.1", "known_error": "In our tests on 28 metals, its plasma frequencies missed the measured ones by 13% in the median and were mostly too high, most of all in the magnets Fe and FeSn, at 1.7 and 2.6 times the measured."}, "notes": ["BoltzTraP2 interpolated the bands from 784 irreducible k-points. The sums over the Fermi surface are at 300 K, without spin–orbit coupling. The plasma frequency is Drude's, unscreened. All electrons are taken to have one mean free path λ, which isn't calculated. Correlations that make electrons heavier are left out."], "values": {"plasma_frequency_eV": 7.01, "rms_fermi_velocity_1e5_m_per_s": 10.9, "resistivity_times_mean_free_path_1e-16_ohm_m2": 11.6, "lowest_plasma_frequency_eV": 6.66, "highest_plasma_frequency_eV": 7.18, "resistivity_times_mean_free_path_along_best_axis_1e-16_ohm_m2": 11.2, "resistivity_times_mean_free_path_along_worst_axis_1e-16_ohm_m2": 12.5}, "structure": {"cell": {"a": 4.648, "c": 7.5}, "sites": [["Mg", "1a", 0, 0, 0], ["Pd", "1b", 0, 0, 0.5], ["In", "1c", 0.5, 0.5, 0], ["In", "4i", 0, 0.5, 0.2914]], "relaxed_in": "r²SCAN", "starting_structure": "a guess, made by putting other elements into a known structure and scaling its cell"}, "ground_state": {"method": "r²SCAN", "program": "dft", "energy_above_hull_meV_per_atom": 57, "magnetic_order": "none"}, "notes_on_the_results": {"notes": ["The plasma frequency is 7.18 eV in the ab plane and 6.66 along c, with a root mean square of 7.01. On their own k-mesh, these sums have 0.36 states per eV and atom at the Fermi level.", "The resistivity times λ is 11.2 × 10⁻¹⁶ Ω m² in the ab plane and 12.5 along c, with a harmonic mean of 11.6."]}, "run_times": {"this_property": ["r²SCAN single point with band energies, 2 runs (7 atoms, 294 k-points): 10 s (bands at 56 k-points) and 14 s (bands at 128 k-points) on 4 vCPUs (AMD EPYC).", "r²SCAN single point with band energies, 5 runs (7 atoms, 294 k-points): from 7 s (bands at 320 k-points) to 12 s (bands at 784 k-points) on 16 vCPUs (AMD EPYC), summing to 45 s.", "BoltzTraP2, band interpolation and Boltzmann transport, 4 runs (7 atoms, 6 bands): from 9 s (56 irreducible k-points) to 16 s (784 irreducible k-points) on 4 vCPUs (AMD EPYC), summing to 50 s.", "Together these used 17 vCPU-minutes."]}}